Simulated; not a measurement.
{"title": "Diffusion of Si through Ta₅N₆, as an interstitial", "series": ["Guests in Ta₅N₆, between the sites", "Si in conducting nitrides, between the sites"], "method": "Plane-wave PAW DFT in our DFT code, in a neutral periodic cell of the ideal crystal, of fixed size, at 0 K, with no zero-point energy or spin–orbit coupling. The learned potentials PET-MAD-S 1.6 and PET-OMat-S 1.0 proposed starting structures, and give none of the values. r²SCAN relaxed them with quicker settings: a 2×2×1 k-mesh, a smearing of 0.2 eV, coarser grids, larger cores for a host's late metals, and plane waves that fade out around 390 eV. r²SCAN's energies are single points at those structures, on a 7×7×3 mesh (interpolated from a coarser one) with that cutoff at 510 eV and a search for lower electronic and magnetic states, and are extrapolated from a smearing of 0.1 eV to none. PBEsol, RPBE and optB86b-vdW gave single points on the coarse mesh, with spin only where r²SCAN has moments and with those structures stretched to each one's own lattice, and take r²SCAN's correction for the mesh. HSE06 did likewise at r²SCAN's lattice, for r²SCAN's lowest form and highest saddle alone, though a hybrid on so coarse a mesh is unreliable in a conductor. Tantalum has 13 valence electrons.", "search": "As the barrier was high, each potential led a search of its own. In the one that is kept, the potential found 57 forms and tried 347 paths between them. Over both, r²SCAN made 61 relaxations, screened the saddles that could matter by single points, and made 37 climbing-image elastic bands, from bent starts. No saddle's vibrations were calculated. The search lets the guest push out a host atom that stays near, but adds no other defect to the ideal crystal. This is diffusion through the perfect lattice, while in a real film grain boundaries are often much faster.", "definitions": "The migration barrier is the highest saddle of the lowest path found on which the guest can travel without end, over the defect's lowest form. The highest saddle over the guest's own element is the solution energy plus the barrier. The guest comes from diamond-cubic Si. A relaxation volume is by how much the defect would swell the crystal at a fixed shape (which the bulk modulus also assumes), and directions are on the conventional cell's three axes.", "known_errors": "Interstitials' barriers in compounds haven't been checked against measurements. In tests, a final mesh 1.6 times as dense moved 9 barriers by 0.01 eV on average (0.4% of their size, and 0.03 eV at most), and 21 vacancies' formation energies by 0.03 eV on average (1.4% of their size, and 0.13 eV at most). Cells of twice the size moved 14 barriers by 0.09 eV on average (3.0% of their size, and 0.39 eV at most), and 12 vacancies' formation energies by 0.07 eV on average (2.3% of their size, and 0.29 eV at most). VASP in our DFT code's place moved 7 barriers by 0.01 eV on average (0.3% of their size, and 0.02 eV at most), and 4 vacancies' formation energies by 0.01 eV on average (0.3% of their size, and 0.02 eV at most). The search can miss a lower path or form. Of 53 routes that a test searched again, twice as hard and with other potentials, 4 ended with a saddle or a resting form over 0.1 eV lower, and 2 with one that much higher, by up to 23% of the barrier. ", "host": {"name": "Ta₅N₆", "structure": "Nb₅N₆ type, with ordered metal vacancies", "space_group": "P6_3/mcm (193)", "r²SCAN lattice constants, Å": [5.186, 5.186, 10.42], "r²SCAN bulk modulus, GPa": 306, "supercell": "176 sites, at least 10.37 Å from their images", "formation energy, eV per atom": {"r²SCAN": -1.3, "PBEsol": -1.31, "RPBE": -0.93, "optB86b-vdW": -1.3}, "r²SCAN mean Bader charges, e": {"Ta": 2.05, "N": -1.71}}, "values": {"migration barrier, eV": {"r²SCAN": 3.12, "PBEsol": 3.75, "RPBE": 3.0, "optB86b-vdW": 3.45, "HSE06": 2.92}, "solution energy, eV": {"r²SCAN": 3.07, "PBEsol": 2.4, "RPBE": 3.1, "optB86b-vdW": 2.6}, "highest saddle over the guest's own element, eV": {"r²SCAN": 6.2, "PBEsol": 6.15, "RPBE": 6.1, "optB86b-vdW": 6.05}, "directions": "That barrier is for travel within the (0 0 1) plane or any equivalent.", "migration barrier in all three dimensions (an upper bound), eV": {"r²SCAN": 8.34, "PBEsol": 9.14, "RPBE": 7.7, "optB86b-vdW": 8.76}, "agreement": "r²SCAN, PBEsol, RPBE and optB86b-vdW put the migration barrier from 3.00 to 3.75 eV, a spread of 24% of r²SCAN's value."}, "rates": {"about": "Each is log₁₀ of a rate in s⁻¹, as ν exp(−E/kT) with that functional's energy. ν is 2.8 THz, the frequency in a sine-shaped well of the limiting hop's r²SCAN height, length and mass. That leaves out the entropy and the number of equivalent hops, which can add two or more decades, and an error of 0.1 eV is 0.75 decades at 400 °C.", "one interstitial's passages over the highest saddle": {"100 °C": {"r²SCAN": -29.7, "PBEsol": -38.1, "RPBE": -28.1, "optB86b-vdW": -34.2}, "400 °C": {"r²SCAN": -10.9, "PBEsol": -15.6, "RPBE": -10.0, "optB86b-vdW": -13.4}, "800 °C": {"r²SCAN": -2.2, "PBEsol": -5.1, "RPBE": -1.6, "optB86b-vdW": -3.8}}}, "the lowest form, in r²SCAN": {"form": "The guest lies off the sites, 2.18 Å from the nearest.", "guest's nearest atoms' distances, Å": {"N": [1.92, 1.92, 1.93, 1.93, 1.93, 1.93]}, "guest's Bader charge, e": 3.04, "guest's Bader volume, Å³": 3.2, "guest's moment, μB": 0.0, "relaxation volume, Å³": 2.5, "atoms around the guest (x y z from it, Å)": "N -0.78 -1.36 1.11; N 0.78 1.36 -1.12; N 1.57 0.00 1.12; N -1.57 0.00 -1.12; N -0.79 1.36 1.12; N 0.79 -1.36 -1.12; Ta 0.85 -1.46 2.63; Ta -1.69 0.00 2.63; Ta 1.69 0.00 -2.63; Ta 0.85 1.47 2.63; Ta -0.85 1.46 -2.63; Ta -0.85 -1.47 -2.63; Ta 0.00 -3.13 0.00; Ta 0.00 3.13 0.00; Ta 2.71 1.57 0.00; Ta -2.72 -1.57 0.00; Ta 2.72 -1.57 0.00; Ta -2.72 1.57 0.00"}, "the highest saddle, in r²SCAN": {"on a hop in which": "an atom of Ta moves 3.17 Å", "guest's nearest atoms' distances, Å": {"N": [1.76, 1.76, 1.84]}, "guest's Bader charge, e": 2.2, "guest's Bader volume, Å³": 6.1, "guest's moment, μB": 0.0, "relaxation volume, Å³": 14.3, "atoms around the guest (x y z from it, Å)": "N 1.05 -0.17 -1.40; N 0.21 1.36 1.10; N 0.28 -1.50 1.03; Ta -2.45 -0.05 -0.37; N -1.52 1.41 -1.51; N -1.60 -1.56 -1.54; N -2.33 -0.15 1.49; Ta 2.25 -1.61 -0.18; Ta 1.15 -0.07 2.53; Ta -0.69 3.00 -0.20; N 2.86 -0.14 1.17; Ta 0.26 1.40 -2.82; Ta 0.21 -1.63 -2.83; Ta -1.51 1.42 2.54; Ta -0.80 -3.18 -0.18; Ta -1.47 -1.65 2.57; N 1.05 2.96 -1.51"}, "path": {"about": "Energies here are r²SCAN's with the quicker settings, over form A, which is the lowest with the final ones. These hops can be repeated without end in this periodic cell, if perhaps not in an endless crystal, and each round advances the guest by 2.59 Å along [0 1 0] on average.", "forms": {"A": {"energy, eV": 0.0, "form": "The guest lies off the sites, 2.18 Å from the nearest."}, "B": {"energy, eV": 1.25, "form": "The guest is on a site of Ta, 0.56 Å from its centre. Empty or shared site: Ta (2.5 Å from the guest). An atom of Ta (2.8 Å from the guest) lies off the sites, 2.11 Å from an atom of N. An atom of Ta (2.9 Å from the guest) lies off the sites, 2.18 Å from an atom of N."}, "C": {"energy, eV": 0.25, "form": "The guest is on a site of Ta, 0.55 Å from its centre. An atom of Ta (3.3 Å from the guest) lies off the sites, 2.13 Å from an atom of N."}}, "hops": [{"from": "B", "to": "B", "in which": "the guest moves 1.92 Å", "top, eV": 2.73}, {"from": "B", "to": "C", "in which": "an atom of Ta moves 3.17 Å", "top, eV": 3.22}, {"from": "C", "to": "C", "in which": "the guest moves 0.74 Å, an atom of N moves 0.68 Å and an atom of N moves 0.68 Å", "top, eV": 0.58}, {"from": "C", "to": "B", "in which": "an atom of Ta moves 3.17 Å", "top, eV": 3.22}, {"from": "B", "to": "B", "in which": "an atom of N moves 0.36 Å, an atom of N moves 0.36 Å, an atom of Ta moves 0.31 Å, an atom of Ta moves 0.3 Å and an atom of Ta moves 0.3 Å", "top, eV": 1.31}]}, "notes_on_the_results": {"doubts": ["In r²SCAN this ideal crystal would gain by forming vacancies at any chemical potentials, so a real one probably differs from it, and nothing is given for an equilibrium."]}, "run_times": ["r²SCAN relaxation of the perfect supercell, in our DFT code (176 atoms): 78 s on 16 vCPUs (AMD EPYC).", "r²SCAN single points at the full cutoff, on the fine mesh with a search for lower electronic states, and on the coarse mesh, in our DFT code, 4 runs (176 to 177 atoms): 722 to 4,239 s each on 32 vCPUs (AMD EPYC, Intel Xeon).", "single points in PBEsol, RPBE, optB86b-vdW, in our DFT code, 2 runs (176 to 177 atoms): 136 to 875 s each on 8 vCPUs (AMD EPYC, AMD EPYC 9755).", "relaxations of a reference crystal or molecule in each functional, in our DFT code, 8 runs (1 to 22 atoms): 5 to 45 s each on 8 vCPUs (AMD EPYC).", "a search for forms and paths with the learned potential PET-MAD-S 1.6, which only proposes structures (177 atoms): 5,311 s on 8 vCPUs (AMD EPYC).", "a stretch of the search for the lowest path, which is many r²SCAN relaxations and elastic bands, in our DFT code, 15 runs (177 atoms): 5 to 4,455 s each on 16 vCPUs (AMD EPYC, Intel Xeon).", "a search for forms and paths with the learned potential PET-OMat-S 1.0, which only proposes structures (177 atoms): 6,147 s on 8 vCPUs (Intel Xeon).", "single points in HSE06, in our DFT code (177 atoms): 55 s on one H100."]}